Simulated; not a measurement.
{"material": "Ibam Ba₂ZnBi₂(010) on Fm-3m PbTe(100)", "family": "junctions of semiconductors and insulators", "design": {"substrate": "PbTe", "film": "Ba2ZnBi2", "fit": 1}, "method": "One abrupt interface between two stoichiometric slabs in vacuum, at 0 K, with the film strained to the substrate. Indices are on the axes of each space group's standard setting. Each crystal was relaxed beforehand in r²SCAN+rVV10 in VASP. The learned potential PET-MAD ranked its faces and endings, and with D3 chose the arrangement, and but for magnetic metals and some other magnets set the film's thinning and inner displacements and each slab's far face, which DFT holds as they are. r²SCAN+rVV10 in our DFT code (PAW, 480 eV, dipole correction) relaxed up to 6 Å on each side of the interface, and the same atoms of each slab alone, for up to three pairs of endings. The values are those of the pair with the highest work of separation less the cost of its two cuts, which is the potential's less what the bare slabs gain in DFT. Band edges are those of the unstrained bulk crystals in HSE06, plus any spin–orbit shift, lined up by the atoms' potentials in each slab's middle, and followed to the interface along any field there. The spin–orbit shifts of PbTe and Ba₂ZnBi₂ are HSE06's own, on that build. They're how far the whole zone's edges move, against the mean potential, when the coupling is turned on.", "check_against_measurements": {"summary": "The valence offsets were compared with published measurements on 103 pairs, whatever face was measured, and the conduction offsets on 40, many of them derived from measured gaps. They were 0.91 and 0.93 eV off (root mean square). Half of the valence offsets were within 0.38 eV, but 19 missed by over 1 eV, and the worst by 3.9 eV. Sorted afterwards, those with a face that is said to be made neutral by a partly filled plane, or with a warning of a field, did no better than predicting no change, and those with a gap of over 6 eV were about 1.2 eV off. The work and the dipole are unchecked. About a fifth of the library was added after this comparison: most of its magnets, ordered alloys and semimetals, every crystal of over 24 atoms, and those with Pr, Nd or a noble gas.", "properties": {"valence offset": {"bar": "missed, with a mean error in a change of 0.92 eV, against a bar of 0.35 and 1.76 for predicting no change", "least_change_taken_as_resolved": "0.95 eV"}, "conduction offset": {"bar": "missed, with a mean error in a change of 0.70 eV, against a bar of 0.35 and 1.42 for predicting no change", "least_change_taken_as_resolved": "0.95 eV"}}}, "known_limit": "Our DFT code often warns that a k-mesh, which is shifted off Γ, lacks the crystal's symmetry. For 107 bulk crystals with that warning, the HSE06 gaps were within 0.1 eV of VASP's. Its effect on the slabs is untested.", "warnings": ["Nothing tests how far the two crystals would react in time, or whether this interface could be grown. Other faces, endings or oxygen contents can give very different values."], "caution": "Some of these results are doubtful; see the notes after them.", "substrate": {"formula": "PbTe", "space_group": "Fm-3m", "lattice_lengths_A": [6.508, 6.508, 6.508], "face": "(100)", "cells_in_the_ending": 1, "outer_planes_before_relaxing": "PbTe, PbTe at 3.3 Å", "on_the_relaxed_bare_face": "each element's outermost atom lies at a depth of 0.0 Å for Te and 0.2 Å for Pb", "hse06_gap_eV": 0.2, "r2scan_rvv10_gap_without_spin_orbit_coupling_eV": 1.03, "spin_orbit_coupling_included": true, "bare_ionisation_energy_eV": 4.71, "bare_electron_affinity_eV": 4.51}, "film": {"formula": "Ba2ZnBi2", "space_group": "Ibam", "lattice_lengths_A": [7.304, 14.387, 7.094], "face": "(010)", "cells_in_the_ending": 1, "outer_planes_before_relaxing": "Ba₂, Bi₂ at 0.3 Å, Zn₂ at 1.9 Å", "on_the_relaxed_bare_face": "each element's outermost atom lies at a depth of 0.0 Å for Ba, 0.3 Å for Bi and 1.9 Å for Zn", "note": "The lattice lengths are the unstrained crystal's, and the bare levels the strained film's.", "hse06_gap_eV": null, "r2scan_rvv10_gap_without_spin_orbit_coupling_eV": 0.37, "spin_orbit_coupling_included": true, "bare_ionisation_energy_eV": null, "bare_electron_affinity_eV": null}, "fit": "2 cells of Ba₂ZnBi₂(010) on 5 of PbTe(100), with [10-1] along [01-3], in 105.9 Å² and 150 atoms; the film is strained by +2.6% and −0.4% in the plane and −0.3% along its normal", "values": {"valence_offset_eV": null, "conduction_offset_eV": null, "work_of_separation_J_per_m2": 0.61, "shortest_distance_across_A": 3.28, "interface_dipole_eV": null, "alignment": null}, "standard_errors": {}, "definitions": {"valence_offset_eV": "The film's valence edge less the substrate's.", "conduction_offset_eV": "The film's conduction edge less the substrate's.", "work_of_separation_J_per_m2": "The energy to part the interface into two relaxed slabs, with the film still strained.", "shortest_distance_across_A": "The shortest distance between an atom of the substrate and one of the film.", "interface_dipole_eV": "How far joining raises the film's levels against the substrate's, from where a common vacuum level puts them."}, "search": ["the learned potential PET-MAD, with D3's dispersion, relaxed 32 placings, and has a work of separation of 0.58 J/m² for this one", "PbTe ends, before relaxing and in one cell of its face, in PbTe, PbTe at 3.3 Å", "Ba₂ZnBi₂ ends, before relaxing and in one cell of its face, in Ba₂, Bi₂ at 0.3 Å, Zn₂ at 1.9 Å"], "other_endings": [], "bonding": "shortest distance across 3.28 Å (Bi–Pb, the film's atom first); contacts within 1.17 times their covalent radii and 0.7 Å of both atoms' shortest: Bi–Pb 2.8 per nm² at 3.28–3.38 Å, Ba–Te 6.6 per nm² at 3.46–4.07 Å, Ba–Pb 4.7 per nm² at 3.57–4.13 Å", "structure": {"cell_A": [[4.602, 9.203, 0.0], [-9.203, 4.602, 0.0], [0.0, 0.0, 61.44]], "symbols": "Pb Te Pb Te Pb Te Pb Te Pb Te Pb Te Pb Te Pb Te Pb Te Pb Te Pb Te Pb Te Pb Te Pb Te Pb Te Pb Te Pb Te Pb Te Pb Te Pb Te Pb Te Pb Te Pb Te Pb Te Pb Te Pb Te Pb Te Pb Te Pb Te Pb Te Pb Te Pb Te Pb Te Pb Te Pb Te Ba Ba Bi Bi Zn Zn Bi Bi Ba Ba Ba Ba Bi Bi Zn Zn Bi Bi Ba Ba Ba Ba Bi Bi Zn Zn Bi Bi Ba Ba Ba Ba Bi Bi Zn Zn Bi Bi Ba Ba Ba Ba Bi Bi Zn Zn Bi Bi Ba Ba Ba Ba Bi Bi Zn Zn Bi Bi Ba Ba Ba Ba Bi Bi Zn Zn Bi Bi Ba Ba Ba Ba Bi Bi Zn Zn Bi Bi Ba Ba", "substrate_atoms": 70, "positions_from_the_learned_potential_A": [[-4.61, 4.61, 6.9], [-2.31, 6.9, 6.75], [-2.3, 6.9, 9.87], [-4.6, 4.6, 9.97], [-4.6, 4.6, 13.26], [-2.3, 6.9, 13.26], [-2.3, 6.9, 16.52], [-4.6, 4.6, 16.52], [-4.6, 4.6, 19.77], [-2.3, 6.9, 19.77], [-2.3, 6.93, 22.95], [-4.62, 4.6, 23.07], [-4.8, 4.78, 26.1], [-2.41, 6.82, 26.16], [-4.61, 9.21, 6.9], [-2.31, 11.51, 6.75], [-2.3, 11.5, 9.87], [-4.6, 9.2, 9.97], [-4.6, 9.2, 13.26], [-2.3, 11.5, 13.26], [-2.3, 11.5, 16.52], [-4.6, 9.2, 16.52], [-4.6, 9.2, 19.77], [-2.3, 11.5, 19.77], [-2.25, 11.41, 22.97], [-4.59, 9.22, 23.02], [-4.4, 9.53, 26.6], [-2.18, 11.53, 26.12], [-0.01, 0.01, 6.9], [-6.91, 6.9, 6.75], [-6.9, 6.9, 9.87], [-4.6, 13.8, 9.97], [0.0, 0.0, 13.26], [-6.9, 6.9, 13.26], [-6.9, 6.9, 16.52], [0.0, 0.0, 16.52], [0.0, 0.0, 19.77], [-6.9, 6.9, 19.77], [-6.92, 7.06, 23.03], [-9.17, 4.59, 23.09], [-8.83, 4.73, 26.1], [-6.86, 7.11, 26.15], [-0.01, 4.61, 6.9], [2.3, 6.9, 6.75], [2.3, 6.9, 9.87], [-0.0, 4.6, 9.97], [0.0, 4.6, 13.26], [2.3, 6.9, 13.26], [2.3, 6.9, 16.52], [0.0, 4.6, 16.52], [0.0, 4.6, 19.77], [2.3, 6.9, 19.77], [2.28, 6.83, 23.13], [-0.05, 4.6, 23.06], [-0.61, 4.34, 26.59], [2.38, 6.87, 26.4], [-0.01, 9.21, 6.9], [-2.31, 2.3, 6.75], [-2.3, 2.3, 9.87], [-0.0, 9.2, 9.97], [0.0, 9.2, 13.26], [-2.3, 2.3, 13.26], [-2.3, 2.3, 16.52], [0.0, 9.2, 16.52], [0.0, 9.2, 19.77], [-2.3, 2.3, 19.77], [-2.34, 2.23, 23.09], [0.0, 9.16, 23.0], [-0.04, 8.74, 26.61], [-2.48, 2.04, 26.26], [-1.76, 3.52, 54.69], [0.07, 7.97, 54.69], [-3.45, 6.8, 54.44], [-0.55, 11.6, 54.44], [1.46, 10.35, 52.79], [-4.3, 4.59, 52.79], [0.59, 8.14, 51.2], [-2.29, 3.35, 51.2], [-1.15, 11.39, 50.86], [-2.85, 7.0, 50.86], [0.6, 8.14, 47.56], [-2.3, 3.34, 47.56], [-1.15, 11.4, 47.24], [-2.85, 6.98, 47.24], [-3.15, 12.64, 45.62], [-2.0, 9.19, 45.63], [-1.7, 3.53, 44.01], [-0.01, 7.96, 44.0], [-3.45, 6.79, 43.69], [-0.55, 11.6, 43.69], [-1.7, 3.54, 40.39], [0.0, 7.94, 40.39], [-3.45, 6.8, 40.07], [-0.55, 11.58, 40.07], [1.45, 10.34, 38.45], [-4.3, 4.59, 38.46], [0.6, 8.13, 36.83], [-2.31, 3.36, 36.83], [-1.15, 11.39, 36.52], [-2.85, 7.0, 36.52], [0.59, 8.16, 33.25], [-2.29, 3.34, 33.22], [-1.16, 11.41, 32.86], [-2.85, 6.99, 32.91], [-3.15, 12.68, 31.29], [-2.02, 9.21, 31.3], [-1.69, 3.65, 29.65], [-0.02, 8.03, 29.74], [-3.51, 6.78, 29.44], [-0.58, 11.61, 29.25], [-4.06, 10.42, 54.69], [-6.84, 5.67, 54.69], [3.46, 9.1, 54.44], [1.75, 4.7, 54.44], [-5.45, 8.04, 52.79], [2.6, 6.9, 52.79], [-6.32, 5.84, 51.2], [-4.59, 10.25, 51.2], [1.15, 4.49, 50.86], [4.05, 9.3, 50.86], [-6.3, 5.84, 47.56], [-4.6, 10.24, 47.56], [1.15, 4.5, 47.24], [4.06, 9.28, 47.24], [-0.85, 5.74, 45.62], [0.3, 2.29, 45.63], [-4.0, 10.43, 44.01], [-6.91, 5.66, 44.0], [3.45, 9.09, 43.69], [1.75, 4.7, 43.69], [-4.0, 10.45, 40.39], [-6.9, 5.64, 40.39], [3.45, 9.1, 40.07], [1.75, 4.68, 40.07], [-5.45, 8.04, 38.45], [2.6, 6.89, 38.46], [-6.3, 5.83, 36.83], [-4.61, 10.26, 36.83], [1.15, 4.49, 36.52], [4.05, 9.3, 36.52], [-6.33, 5.84, 33.22], [-4.62, 10.25, 33.26], [1.19, 4.49, 32.84], [3.99, 9.3, 32.83], [-0.85, 5.72, 31.32], [0.32, 2.28, 31.22], [-4.07, 10.35, 29.76], [-6.98, 5.53, 29.61], [3.36, 9.08, 29.27], [1.78, 4.68, 29.26]], "relaxed_positions_A": [[-4.61, 4.61, 6.9], [-2.31, 6.9, 6.75], [-2.3, 6.9, 9.87], [-4.6, 4.6, 9.97], [-4.6, 4.6, 13.26], [-2.3, 6.9, 13.26], [-2.3, 6.9, 16.52], [-4.6, 4.6, 16.52], [-4.6, 4.6, 19.77], [-2.3, 6.9, 19.77], [-2.3, 6.93, 22.96], [-4.62, 4.62, 23.07], [-4.81, 4.77, 26.1], [-2.41, 6.82, 26.16], [-4.61, 9.21, 6.9], [-2.31, 11.51, 6.75], [-2.3, 11.5, 9.87], [-4.6, 9.2, 9.97], [-4.6, 9.2, 13.26], [-2.3, 11.5, 13.26], [-2.3, 11.5, 16.52], [-4.6, 9.2, 16.52], [-4.6, 9.2, 19.77], [-2.3, 11.5, 19.77], [-2.25, 11.43, 22.99], [-4.58, 9.24, 23.04], [-4.43, 9.48, 26.5], [-2.18, 11.52, 26.15], [-0.01, 0.01, 6.9], [-6.91, 6.9, 6.75], [-6.9, 6.9, 9.87], [-4.6, 13.8, 9.97], [0.0, 0.0, 13.26], [-6.9, 6.9, 13.26], [-6.9, 6.9, 16.52], [0.0, 0.0, 16.52], [0.0, 0.0, 19.77], [-6.9, 6.9, 19.77], [-6.92, 7.06, 23.03], [-9.17, 4.6, 23.07], [-8.86, 4.72, 26.1], [-6.87, 7.14, 26.16], [-0.01, 4.61, 6.9], [2.3, 6.9, 6.75], [2.3, 6.9, 9.87], [-0.0, 4.6, 9.97], [0.0, 4.6, 13.26], [2.3, 6.9, 13.26], [2.3, 6.9, 16.52], [0.0, 4.6, 16.52], [0.0, 4.6, 19.77], [2.3, 6.9, 19.77], [2.28, 6.85, 23.14], [-0.05, 4.6, 23.08], [-0.58, 4.34, 26.56], [2.4, 6.91, 26.42], [-0.01, 9.21, 6.9], [-2.31, 2.3, 6.75], [-2.3, 2.3, 9.87], [-0.0, 9.2, 9.97], [0.0, 9.2, 13.26], [-2.3, 2.3, 13.26], [-2.3, 2.3, 16.52], [0.0, 9.2, 16.52], [0.0, 9.2, 19.77], [-2.3, 2.3, 19.77], [-2.34, 2.24, 23.09], [0.0, 9.16, 23.03], [-0.06, 8.77, 26.55], [-2.48, 2.04, 26.28], [-1.76, 3.52, 54.69], [0.06, 7.97, 54.69], [-3.45, 6.8, 54.44], [-0.55, 11.6, 54.44], [1.45, 10.35, 52.79], [-4.3, 4.59, 52.79], [0.58, 8.14, 51.2], [-2.3, 3.35, 51.2], [-1.15, 11.39, 50.86], [-2.86, 7.0, 50.86], [0.6, 8.15, 47.56], [-2.3, 3.34, 47.56], [-1.15, 11.41, 47.24], [-2.85, 6.98, 47.24], [-3.15, 12.64, 45.62], [-2.01, 9.19, 45.63], [-1.7, 3.53, 44.01], [-0.01, 7.96, 44.0], [-3.46, 6.79, 43.69], [-0.56, 11.6, 43.69], [-1.7, 3.54, 40.39], [-0.0, 7.94, 40.39], [-3.46, 6.8, 40.07], [-0.55, 11.58, 40.07], [1.45, 10.34, 38.45], [-4.31, 4.59, 38.46], [0.6, 8.13, 36.83], [-2.31, 3.36, 36.83], [-1.15, 11.39, 36.52], [-2.86, 7.0, 36.52], [0.58, 8.16, 33.25], [-2.28, 3.35, 33.23], [-1.13, 11.41, 32.89], [-2.86, 6.98, 32.94], [-3.14, 12.67, 31.28], [-2.02, 9.21, 31.31], [-1.68, 3.64, 29.65], [-0.0, 8.04, 29.75], [-3.48, 6.79, 29.45], [-0.6, 11.6, 29.28], [-4.06, 10.42, 54.69], [-6.84, 5.67, 54.69], [3.45, 9.1, 54.44], [1.75, 4.7, 54.44], [-5.45, 8.05, 52.79], [2.6, 6.9, 52.79], [-6.32, 5.84, 51.2], [-4.6, 10.25, 51.2], [1.15, 4.49, 50.86], [4.05, 9.3, 50.86], [-6.3, 5.84, 47.56], [-4.61, 10.24, 47.56], [1.15, 4.5, 47.24], [4.05, 9.28, 47.24], [-0.85, 5.74, 45.62], [0.29, 2.29, 45.63], [-4.0, 10.43, 44.01], [-6.91, 5.66, 44.0], [3.45, 9.09, 43.69], [1.74, 4.7, 43.69], [-4.0, 10.45, 40.39], [-6.91, 5.64, 40.39], [3.45, 9.1, 40.07], [1.75, 4.68, 40.07], [-5.45, 8.04, 38.45], [2.6, 6.89, 38.46], [-6.31, 5.83, 36.83], [-4.61, 10.26, 36.83], [1.15, 4.49, 36.52], [4.05, 9.3, 36.52], [-6.33, 5.83, 33.22], [-4.6, 10.25, 33.26], [1.2, 4.5, 32.87], [3.99, 9.3, 32.85], [-0.85, 5.72, 31.31], [0.32, 2.28, 31.24], [-4.09, 10.34, 29.75], [-6.97, 5.53, 29.59], [3.37, 9.07, 29.3], [1.77, 4.7, 29.28]], "largest_force_eV_per_A": 0.055}, "notes_on_the_results": {"warnings": ["Spin–orbit coupling may close or invert PbTe's gap, so its edges may be out by a few tenths of an eV.", "Over the whole zone, and with spin–orbit coupling, HSE06 leaves Ba₂ZnBi₂ next to no gap, so it has no band edges to line up.", "The comparison with measurements had no search of the whole zone, and took every spin–orbit shift from r²SCAN, so it doesn't test how the edges of PbTe are found here."], "why_null": "Values of valence_offset_eV, conduction_offset_eV, interface_dipole_eV, alignment, hse06_gap_eV, bare_ionisation_energy_eV and bare_electron_affinity_eV that aren't known to be sound are left out."}, "run_times": ["structure search with the learned potential PET-MAD and D3 (150 atoms): 114 s on 16 vCPUs (AMD EPYC).", "r²SCAN+rVV10 potentials and edges of a bulk crystal in our DFT code, 2 runs (2 to 10 atoms): 8 to 13 s each on 16 vCPUs (AMD EPYC, Intel Xeon).", "HSE06 band edges of a bulk crystal in our DFT code, 2 runs (2 to 10 atoms): 7 to 21 s each on 16 vCPUs (AMD EPYC).", "r²SCAN+rVV10 relaxation of a slab in our DFT code, 3 runs (70 to 150 atoms): 26 to 1,114 s each on 16 vCPUs (AMD EPYC, Intel Xeon).", "r²SCAN+rVV10 single point of a slab in our DFT code, 3 runs (70 to 150 atoms): 19 to 745 s each on 16 vCPUs (AMD EPYC, Intel Xeon).", "HSE06 band edges of PbTe, at listed points and over the zone, in our DFT code (2 atoms): 8 s on 16 vCPUs (AMD EPYC).", "HSE06 band edges of PbTe over the zone, without and with spin–orbit coupling, each started from r²SCAN, in our DFT code (2 atoms): 23 s on 16 vCPUs (Intel Xeon).", "HSE06 band edges of Ba₂ZnBi₂, at listed points and over the zone, in our DFT code (10 atoms): 18 s on 16 vCPUs (AMD EPYC).", "HSE06 band edges of Ba₂ZnBi₂ over the zone, without and with spin–orbit coupling, each started from r²SCAN, in our DFT code (10 atoms): 256 s on 16 vCPUs (Intel Xeon)."]}